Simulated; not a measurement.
{"series": "Wet etching by H₂O₂ with HCl, as an oxidant, with 3 further water molecules: Ge–H, with H or GeH₃ on the centre", "what_changes": "the number of GeH₃ groups on the centre", "about": "These values are gathered from the members' own records, and the series may have further members that aren't given here. A pair of members is compared in the methods that have both. The methods disagree on it if two put it in opposite orders, each by more than any stated margin, and it's otherwise too close to tell if one is within that margin. Signs are counted likewise. A percentage is null where the mean size is within the margin. Agreement between methods doesn't show that they're right.", "quantities": [{"quantity": "the free-energy barrier at 25 °C, in kJ/mol, as the largest rise from the separate reactants, their complex or an intermediate", "methods_and_checks": ["Each cluster is a free molecule, whose name gives the bond that breaks after a dash, or as atoms 1 and 2 of its SMILES, and one step's rate isn't a film's etch rate. The functionals' values are def2-TZVPD single points by PySCF 2.15.1, in SMD water unless another continuum is named, on B3LYP-D4's structures, which a learned potential proposed, and with B3LYP-D4's vibrations. Any CCSD(T) is Psi4 1.11's DLPNO, with MP2's correction to the basis limit and ωB97M-V's solvation. The separate reactants are the cluster alone, and the etchant with its waters, each at 1 mol/L but for water, which is pure. Every method's barrier is along the path whose top is the lowest found by ωB97M-V, though it may start from a minimum beside that path, and every method's highest free energy is on that same path, which needn't be the lowest by the other methods. These calculations missed their check against measurements. ωB97M-V's barriers are 13 kJ/mol (17%) off on average for molecules in water, and order 49 of 53 clearly different pairs rightly, but its differences are about as far off as the measured ones are large. Against films' etch rates it's 27 kJ/mol (30%) off for Si, Ge and their compounds, and 44 (54%) too low for metals' oxides. It orders only 24 of 35 clear pairs of films rightly, and wrongly makes nitride faster than silica in dilute HF, and Ge slower than Si in H₂O₂.", "In our oxidations by peroxides, ωB97M-V is on average 14 kJ/mol (about 12% of the barrier) above CCSD(T) at 100 highest saddles whose O–O is over 1.7 Å, by up to 49, but on average level with it at 292 shorter ones. So a barrier with a long O–O is probably too high, and its choice between two mechanisms with unlike O–O lengths is unreliable.", "The products' complex is the lowest oxidised form that was found, which may lie further steps beyond the last saddle.", "The etchant's parts start together, and the cost of bringing them together from a dilute bath is left out."], "members": [{"member": "GeH₃–H", "note": "Oxidation in one step. Its zero leaves out the coming together of Cl⁻, H₃O⁺ and H₂O₂ from a dilute bath, whose free energy is +42 kJ/mol by ωB97M-V at 1 mol/L, from three waters round each. Its record lists a doubt.", "ωB97M-V": 133.0, "PBE0-D3(BJ)": 109.4, "r²SCAN-D4": 77.5, "LC-ωPBE-D3(BJ)": 153.7, "CCSD(T)": 120.5, "ωB97M-V in C-PCM": 135.0}, {"member": "GeH₂(GeH₃)–H", "note": "Oxidation in one step. Its zero leaves out the coming together of Cl⁻, H₃O⁺ and H₂O₂ from a dilute bath, whose free energy is +42 kJ/mol by ωB97M-V at 1 mol/L, from three waters round each. Its record lists a doubt.", "ωB97M-V": 129.3, "PBE0-D3(BJ)": 106.3, "r²SCAN-D4": 75.7, "LC-ωPBE-D3(BJ)": 149.3, "ωB97M-V in C-PCM": 136.5}, {"member": "GeH(GeH₃)₂–H", "note": "Oxidation in one step. Its zero leaves out the coming together of Cl⁻, H₃O⁺ and H₂O₂ from a dilute bath, whose free energy is +42 kJ/mol by ωB97M-V at 1 mol/L, from three waters round each. Its record lists a doubt.", "ωB97M-V": 126.4, "PBE0-D3(BJ)": 104.0, "r²SCAN-D4": 74.1, "LC-ωPBE-D3(BJ)": 145.3, "ωB97M-V in C-PCM": 133.8}, {"member": "Ge(GeH₃)₃–H", "note": "Oxidation in one step. Its zero leaves out the coming together of Cl⁻, H₃O⁺ and H₂O₂ from a dilute bath, whose free energy is +42 kJ/mol by ωB97M-V at 1 mol/L, from three waters round each.", "ωB97M-V": 123.1, "PBE0-D3(BJ)": 102.5, "r²SCAN-D4": 73.0, "LC-ωPBE-D3(BJ)": 142.1, "ωB97M-V in C-PCM": 136.9}], "agreement": {"margin": 4.0, "all methods": {"on_each_member's_sign": {"agree": 4, "disagree": 0}, "on_each_pair's_order": {"agree": 0, "disagree": 0, "too_close_to_tell": 6}}, "PBE0-D3(BJ) against ωB97M-V": {"on_each_member's_sign": {"agree": 4, "disagree": 0}, "on_each_pair's_order": {"agree": 2, "disagree": 0, "too_close_to_tell": 4}, "mean_difference": -22.4, "mean_absolute_difference_as_percent_of_the_mean_size": 17.5, "mean_absolute_difference_in_changes_between_members_as_percent_of_their_mean_size": 29.4}, "r²SCAN-D4 against ωB97M-V": {"on_each_member's_sign": {"agree": 4, "disagree": 0}, "on_each_pair's_order": {"agree": 1, "disagree": 0, "too_close_to_tell": 5}, "mean_difference": -52.9, "mean_absolute_difference_as_percent_of_the_mean_size": 41.3, "mean_absolute_difference_in_changes_between_members_as_percent_of_their_mean_size": 53.7}, "LC-ωPBE-D3(BJ) against ωB97M-V": {"on_each_member's_sign": {"agree": 4, "disagree": 0}, "on_each_pair's_order": {"agree": 3, "disagree": 0, "too_close_to_tell": 3}, "mean_difference": 19.6, "mean_absolute_difference_as_percent_of_the_mean_size": 15.4, "mean_absolute_difference_in_changes_between_members_as_percent_of_their_mean_size": 19.6}, "ωB97M-V in C-PCM against ωB97M-V": {"on_each_member's_sign": {"agree": 4, "disagree": 0}, "on_each_pair's_order": {"agree": 0, "disagree": 0, "too_close_to_tell": 6}, "mean_difference": 7.6, "mean_absolute_difference_as_percent_of_the_mean_size": 5.9, "mean_absolute_difference_in_changes_between_members_as_percent_of_their_mean_size": 109.2}}}, {"quantity": "the path's highest free energy above the separate reactants at 25 °C, in kJ/mol", "methods_and_checks": ["Each cluster is a free molecule, whose name gives the bond that breaks after a dash, or as atoms 1 and 2 of its SMILES, and one step's rate isn't a film's etch rate. The functionals' values are def2-TZVPD single points by PySCF 2.15.1, in SMD water unless another continuum is named, on B3LYP-D4's structures, which a learned potential proposed, and with B3LYP-D4's vibrations. Any CCSD(T) is Psi4 1.11's DLPNO, with MP2's correction to the basis limit and ωB97M-V's solvation. The separate reactants are the cluster alone, and the etchant with its waters, each at 1 mol/L but for water, which is pure. Every method's barrier is along the path whose top is the lowest found by ωB97M-V, though it may start from a minimum beside that path, and every method's highest free energy is on that same path, which needn't be the lowest by the other methods. These calculations missed their check against measurements. ωB97M-V's barriers are 13 kJ/mol (17%) off on average for molecules in water, and order 49 of 53 clearly different pairs rightly, but its differences are about as far off as the measured ones are large. Against films' etch rates it's 27 kJ/mol (30%) off for Si, Ge and their compounds, and 44 (54%) too low for metals' oxides. It orders only 24 of 35 clear pairs of films rightly, and wrongly makes nitride faster than silica in dilute HF, and Ge slower than Si in H₂O₂.", "In our oxidations by peroxides, ωB97M-V is on average 14 kJ/mol (about 12% of the barrier) above CCSD(T) at 100 highest saddles whose O–O is over 1.7 Å, by up to 49, but on average level with it at 292 shorter ones. So a barrier with a long O–O is probably too high, and its choice between two mechanisms with unlike O–O lengths is unreliable.", "The products' complex is the lowest oxidised form that was found, which may lie further steps beyond the last saddle.", "The etchant's parts start together, and the cost of bringing them together from a dilute bath is left out."], "members": [{"member": "GeH₃–H", "ωB97M-V": 133.0, "PBE0-D3(BJ)": 109.4, "r²SCAN-D4": 77.5, "LC-ωPBE-D3(BJ)": 153.7, "CCSD(T)": 120.5, "ωB97M-V in C-PCM": 135.0}, {"member": "GeH₂(GeH₃)–H", "ωB97M-V": 129.3, "PBE0-D3(BJ)": 106.3, "r²SCAN-D4": 75.7, "LC-ωPBE-D3(BJ)": 149.3, "ωB97M-V in C-PCM": 136.5}, {"member": "GeH(GeH₃)₂–H", "ωB97M-V": 126.4, "PBE0-D3(BJ)": 104.0, "r²SCAN-D4": 74.1, "LC-ωPBE-D3(BJ)": 145.3, "ωB97M-V in C-PCM": 133.8}, {"member": "Ge(GeH₃)₃–H", "ωB97M-V": 123.1, "PBE0-D3(BJ)": 102.5, "r²SCAN-D4": 73.0, "LC-ωPBE-D3(BJ)": 142.1, "ωB97M-V in C-PCM": 136.9}], "agreement": {"margin": 4.0, "all methods": {"on_each_member's_sign": {"agree": 4, "disagree": 0}, "on_each_pair's_order": {"agree": 0, "disagree": 0, "too_close_to_tell": 6}}, "PBE0-D3(BJ) against ωB97M-V": {"on_each_member's_sign": {"agree": 4, "disagree": 0}, "on_each_pair's_order": {"agree": 2, "disagree": 0, "too_close_to_tell": 4}, "mean_difference": -22.4, "mean_absolute_difference_as_percent_of_the_mean_size": 17.5, "mean_absolute_difference_in_changes_between_members_as_percent_of_their_mean_size": 29.4}, "r²SCAN-D4 against ωB97M-V": {"on_each_member's_sign": {"agree": 4, "disagree": 0}, "on_each_pair's_order": {"agree": 1, "disagree": 0, "too_close_to_tell": 5}, "mean_difference": -52.9, "mean_absolute_difference_as_percent_of_the_mean_size": 41.3, "mean_absolute_difference_in_changes_between_members_as_percent_of_their_mean_size": 53.7}, "LC-ωPBE-D3(BJ) against ωB97M-V": {"on_each_member's_sign": {"agree": 4, "disagree": 0}, "on_each_pair's_order": {"agree": 3, "disagree": 0, "too_close_to_tell": 3}, "mean_difference": 19.6, "mean_absolute_difference_as_percent_of_the_mean_size": 15.4, "mean_absolute_difference_in_changes_between_members_as_percent_of_their_mean_size": 19.6}, "ωB97M-V in C-PCM against ωB97M-V": {"on_each_member's_sign": {"agree": 4, "disagree": 0}, "on_each_pair's_order": {"agree": 0, "disagree": 0, "too_close_to_tell": 6}, "mean_difference": 7.6, "mean_absolute_difference_as_percent_of_the_mean_size": 5.9, "mean_absolute_difference_in_changes_between_members_as_percent_of_their_mean_size": 109.2}}}]}